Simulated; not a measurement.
{"series": "Selective deposition: each precursor on a layer of SiMe₃(NMe₂) [(dimethylamino)trimethylsilane] on Cu₂O(100) with 5.6 bridging OH per nm² (a model of copper's native oxide)", "what_changes": "the precursor", "about": "These values are gathered from the members' own records, and the series may have further members that aren't given here. A pair of members is compared in the methods that have both. The methods disagree on it if two put it in opposite orders, each by more than any stated margin, and it's otherwise too close to tell if one is within that margin. Signs are counted likewise. A percentage is null where the mean size is within the margin. Agreement between methods doesn't show that they're right.", "quantities": [{"quantity": "the whole precursor's adsorption energy on the full layer, in eV", "methods_and_checks": ["Plane-wave PAW DFT on slabs in the DFT code. Learned potentials proposed the structures, r²SCAN+rVV10 converged them, and any other method is a single point on those. Energies have no zero-point terms. Each member has the fastest of its searched reactions, by transition-state theory at 250 °C and 10 Pa, so the sort can change along the series. A product can fall back until its by-product leaves, or until a further step uses it up, which is assumed to take a second. An H atom that splits off an arriving molecule on a metal is assumed not to return. The layer is one packing in a small periodic cell, on an ideal slab, and a missing molecule repeats in every cell. A real layer has a range of gaps, and boundaries and dirt, and can spread aside to make room. A co-reactant can also change it, as by hydrolysing a silane's remaining ligands. So these numbers don't say whether a real film grows. No barrier in a layer has been checked against a measurement. Forty cases on layers were searched again, from another seed and with twice the effort. In r²SCAN+rVV10, 76 bound states moved by 0.06 eV on average (5% of the binding), and three were lower by 0.2 to 0.9 eV. 126 reactions' tops moved by 0.15 eV (13% of their mean distance from the gas's level): 12 were lower by 0.2 to 1.3 eV, and 14 higher by 0.2 to 1.0. So the fastest rate at 250 °C moved over a hundredfold on 17 of 75 faces. Both searches share their potentials and their rules for sites, and can miss the same path. These are calculated steps on ideal slabs, and no forecast of whether or where a film grows, even where the methods agree. A rule that we built on such steps called 22 of 50 published cases of selective deposition rightly (44%), where always saying “no selectivity” gets 25."], "members": [{"member": "HfCl₄ [hafnium tetrachloride]", "r²SCAN+rVV10": -0.35, "rev-vdW-DF2": -0.32, "optB88-vdW": -0.49, "HSE06-D3(BJ)": -0.49}, {"member": "MoCl₅ [molybdenum pentachloride]", "note": "It's held by a transfer of charge, with no bond, and so this depends on its coverage.", "r²SCAN+rVV10": -1.01, "rev-vdW-DF2": -0.78, "optB88-vdW": -0.99, "HSE06-D3(BJ)": -0.79}, {"member": "Ru(EtCp)₂ [bis(ethylcyclopentadienyl)ruthenium]", "r²SCAN+rVV10": -0.68, "rev-vdW-DF2": -0.63, "optB88-vdW": -0.91, "HSE06-D3(BJ)": -0.76}]}, {"quantity": "the energy of the fastest reaction's top on the full layer, from the reactants, in eV", "methods_and_checks": ["Plane-wave PAW DFT on slabs in the DFT code. Learned potentials proposed the structures, r²SCAN+rVV10 converged them, and any other method is a single point on those. Energies have no zero-point terms. Each member has the fastest of its searched reactions, by transition-state theory at 250 °C and 10 Pa, so the sort can change along the series. A product can fall back until its by-product leaves, or until a further step uses it up, which is assumed to take a second. An H atom that splits off an arriving molecule on a metal is assumed not to return. The layer is one packing in a small periodic cell, on an ideal slab, and a missing molecule repeats in every cell. A real layer has a range of gaps, and boundaries and dirt, and can spread aside to make room. A co-reactant can also change it, as by hydrolysing a silane's remaining ligands. So these numbers don't say whether a real film grows. No barrier in a layer has been checked against a measurement. Forty cases on layers were searched again, from another seed and with twice the effort. In r²SCAN+rVV10, 76 bound states moved by 0.06 eV on average (5% of the binding), and three were lower by 0.2 to 0.9 eV. 126 reactions' tops moved by 0.15 eV (13% of their mean distance from the gas's level): 12 were lower by 0.2 to 1.3 eV, and 14 higher by 0.2 to 1.0. So the fastest rate at 250 °C moved over a hundredfold on 17 of 75 faces. Both searches share their potentials and their rules for sites, and can miss the same path. These are calculated steps on ideal slabs, and no forecast of whether or where a film grows, even where the methods agree. A rule that we built on such steps called 22 of 50 published cases of selective deposition rightly (44%), where always saying “no selectivity” gets 25."], "members": [{"member": "HfCl₄ [hafnium tetrachloride]", "note": "HfCl₄ → HfCl₃* + Cl*. Its product has no bond to the surface, and may desorb. Somewhere on its path other bonds changed too, or an inhibitor was pushed up.", "r²SCAN+rVV10": 0.52, "rev-vdW-DF2": 1.0, "optB88-vdW": 0.82, "HSE06-D3(BJ)": 0.56}, {"member": "MoCl₅ [molybdenum pentachloride]", "note": "O–H* + MoCl₅ → O–MoCl₄* + HCl. Somewhere on its path other bonds changed too, or an inhibitor was pushed up.", "rev-vdW-DF2": 1.61, "optB88-vdW": 1.43, "HSE06-D3(BJ)": 1.43}, {"member": "Ru(EtCp)₂ [bis(ethylcyclopentadienyl)ruthenium]", "note": "Ru(EtCp)₂ → C₁₄H₁₇Ru* + H*, by C–H scission, and then H₂O leaves to the gas. Somewhere on its path other bonds changed too, or an inhibitor was pushed up.", "r²SCAN+rVV10": 2.17, "rev-vdW-DF2": 2.36, "optB88-vdW": 2.16, "HSE06-D3(BJ)": 2.43}]}, {"quantity": "the whole precursor's adsorption energy on the layer with one molecule missing, in eV", "methods_and_checks": ["Plane-wave PAW DFT on slabs in the DFT code. Learned potentials proposed the structures, r²SCAN+rVV10 converged them, and any other method is a single point on those. Energies have no zero-point terms. Each member has the fastest of its searched reactions, by transition-state theory at 250 °C and 10 Pa, so the sort can change along the series. A product can fall back until its by-product leaves, or until a further step uses it up, which is assumed to take a second. An H atom that splits off an arriving molecule on a metal is assumed not to return. The layer is one packing in a small periodic cell, on an ideal slab, and a missing molecule repeats in every cell. A real layer has a range of gaps, and boundaries and dirt, and can spread aside to make room. A co-reactant can also change it, as by hydrolysing a silane's remaining ligands. So these numbers don't say whether a real film grows. No barrier in a layer has been checked against a measurement. Forty cases on layers were searched again, from another seed and with twice the effort. In r²SCAN+rVV10, 76 bound states moved by 0.06 eV on average (5% of the binding), and three were lower by 0.2 to 0.9 eV. 126 reactions' tops moved by 0.15 eV (13% of their mean distance from the gas's level): 12 were lower by 0.2 to 1.3 eV, and 14 higher by 0.2 to 1.0. So the fastest rate at 250 °C moved over a hundredfold on 17 of 75 faces. Both searches share their potentials and their rules for sites, and can miss the same path. These are calculated steps on ideal slabs, and no forecast of whether or where a film grows, even where the methods agree. A rule that we built on such steps called 22 of 50 published cases of selective deposition rightly (44%), where always saying “no selectivity” gets 25."], "members": [{"member": "HfCl₄ [hafnium tetrachloride]", "r²SCAN+rVV10": -1.72, "optB88-vdW": -1.58, "HSE06-D3(BJ)": -1.71}, {"member": "MoCl₅ [molybdenum pentachloride]", "r²SCAN+rVV10": -2.44, "rev-vdW-DF2": -1.52, "optB88-vdW": -1.82, "HSE06-D3(BJ)": -2.16}, {"member": "Ru(EtCp)₂ [bis(ethylcyclopentadienyl)ruthenium]", "r²SCAN+rVV10": -0.87, "rev-vdW-DF2": -0.73, "optB88-vdW": -1.07, "HSE06-D3(BJ)": -0.97}]}, {"quantity": "the energy of the fastest reaction's top on the layer with one molecule missing, from the reactants, in eV", "methods_and_checks": ["Plane-wave PAW DFT on slabs in the DFT code. Learned potentials proposed the structures, r²SCAN+rVV10 converged them, and any other method is a single point on those. Energies have no zero-point terms. Each member has the fastest of its searched reactions, by transition-state theory at 250 °C and 10 Pa, so the sort can change along the series. A product can fall back until its by-product leaves, or until a further step uses it up, which is assumed to take a second. An H atom that splits off an arriving molecule on a metal is assumed not to return. The layer is one packing in a small periodic cell, on an ideal slab, and a missing molecule repeats in every cell. A real layer has a range of gaps, and boundaries and dirt, and can spread aside to make room. A co-reactant can also change it, as by hydrolysing a silane's remaining ligands. So these numbers don't say whether a real film grows. No barrier in a layer has been checked against a measurement. Forty cases on layers were searched again, from another seed and with twice the effort. In r²SCAN+rVV10, 76 bound states moved by 0.06 eV on average (5% of the binding), and three were lower by 0.2 to 0.9 eV. 126 reactions' tops moved by 0.15 eV (13% of their mean distance from the gas's level): 12 were lower by 0.2 to 1.3 eV, and 14 higher by 0.2 to 1.0. So the fastest rate at 250 °C moved over a hundredfold on 17 of 75 faces. Both searches share their potentials and their rules for sites, and can miss the same path. These are calculated steps on ideal slabs, and no forecast of whether or where a film grows, even where the methods agree. A rule that we built on such steps called 22 of 50 published cases of selective deposition rightly (44%), where always saying “no selectivity” gets 25."], "members": [{"member": "HfCl₄ [hafnium tetrachloride]", "note": "O–H* + HfCl₄ → O–HfCl₃* + HCl.", "r²SCAN+rVV10": -0.78, "rev-vdW-DF2": -0.26, "optB88-vdW": -0.47, "HSE06-D3(BJ)": -0.71}, {"member": "MoCl₅ [molybdenum pentachloride]", "note": "O–H* + MoCl₅ → O–MoCl₄* + HCl. Somewhere on its path other bonds changed too, or an inhibitor was pushed up.", "rev-vdW-DF2": -0.72, "optB88-vdW": -1.01, "HSE06-D3(BJ)": -1.15}, {"member": "Ru(EtCp)₂ [bis(ethylcyclopentadienyl)ruthenium]", "note": "Ru(EtCp)₂ → C₁₄H₁₇Ru* + H*, by C–H scission, and then H₂O leaves to the gas. Its top is a constrained structure, and no saddle. The path was still rising at its top, so the true one may be higher, unless that rise was only the springs' strain.", "rev-vdW-DF2": 1.08, "optB88-vdW": 0.74, "HSE06-D3(BJ)": 1.02}]}]}